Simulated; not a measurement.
{"formula": "SrTi2F10", "space_group": "C2/c", "property": "effective masses", "method": {"name": "r²SCAN without spin–orbit coupling or phonons, as the bare bands' conductivity masses, averaged over each edge's carriers at 300 K", "program": "The DFT code and BoltzTraP2 26.3.1"}, "notes": ["A carrier's mass is the harmonic mean over directions.", "The distance to the next band is the least at one k-point, among the states within 0.1 eV of the edge.", "Values are capped at 50 mₑ. A heavier mass is only rough, and the interpolation's noise can make it far too light.", "Coordinates of k are in the reciprocal axes of the conventional cell.", "The remaining notes are on the crystal's structure and ground state.", "The gap of a halide in r²SCAN is typically 25 to 35% too narrow, by our tests."], "caution": "Some of these results are doubtful; see the notes after them.", "structure": {"cell": {"a": 5.72, "b": 14.592, "c": 8.345, "beta": 106.57}, "sites": [["Sr", "4e", 0, 0.0758, 0.25], ["Ti", "8f", 0.1912, 0.3472, 0.0965], ["F", "4e", 0, 0.3029, 0.25], ["F", "4e", 0, 0.8039, 0.25], ["F", "8f", 0.1021, 0.3632, 0.5592], ["F", "8f", 0.1487, 0.2088, 0.0736], ["F", "8f", 0.1808, 0.057, 1.0025], ["F", "8f", 0.2281, 0.44, 0.2503]], "relaxed_in": "r²SCAN", "starting_structure": "a guess, made by putting other elements into a known structure and scaling its cell"}, "values": {"electron_mass_mₑ": 6.3, "electron_masses_by_direction_mₑ": {"at 6° from a": 3.0, "at 6° from the normal to the ab plane": 7.6, "along b": "over 50"}, "electron_density_of_states_mass_mₑ": 7.2, "effective_density_of_conduction_states_at_300_K_per_cm3": 4.8e+20, "conduction_bottom_at": "Γ", "distance_to_the_next_conduction_band_eV": 0.0, "hole_mass_mₑ": 23, "hole_masses_by_direction_mₑ": {"at 2° from [10−1]": 11, "along b": 31, "at 20° from [101]": "over 50"}, "hole_density_of_states_mass_mₑ": 26, "effective_density_of_valence_states_at_300_K_per_cm3": 3.2e+21, "valence_top_at": "near k = (0.5, 0, −0.27)", "distance_to_the_next_valence_band_eV": 0.0}, "ground_state": {"method": "r²SCAN", "program": "dft", "energy_above_hull_meV_per_atom": 20, "magnetic_order": "none"}, "notes_on_the_results": {"notes": ["Electrons, whose edge lies at Γ: 2.96 mₑ at 6° from a, 7.64 at 6° from the normal to the ab plane and 170 along b, with a harmonic mean of 6.32. Their density-of-states mass, with all bands and valleys, is 7.15 mₑ. At the edge's own wavevector, the next band lies 0.13 eV higher. Among the states within 0.1 eV of the edge, that vertical distance falls to zero.", "Holes, whose edge lies at a point near k = (0.5, 0, −0.27): 11.4 mₑ at 2° from [10−1], 31.2 along b and 120 at 20° from [101], with a harmonic mean of 23.4. Their density-of-states mass, with all bands and valleys, is 25.6 mₑ. At the edge's own wavevector, the next band lies 0.10 eV lower. Among the states within 0.1 eV of the edge, that vertical distance falls to zero."], "on_the_method": {"known_error": "We have no test on bands as narrow as its electrons' and holes', whose masses depend strongly on the functional, and whose real carriers often hop as small polarons."}}, "run_times": {"this_property": ["r²SCAN single point with band energies, 5 runs (26 atoms, 40 k-points): from 11 s (bands at 53 k-points) to 32 s (bands at 320 k-points) on 16 vCPUs (AMD EPYC), summing to 1.9 min.", "r²SCAN single point with band energies (26 atoms, 40 k-points, bands at 1 k-point): 13 s on 4 vCPUs (AMD EPYC).", "BoltzTraP2, band interpolation and Boltzmann transport (26 atoms, 14 bands, 436 irreducible k-points): 7 s on 4 vCPUs (Intel Xeon).", "Together these used 32 vCPU-minutes."]}}